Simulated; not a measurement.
{"reaction": "IrCl(CO)2 + SiH2Cl2 → Ir(SiH2Cl)Cl2(CO)2", "what": "Oxidative addition in the gas: the metal inserts into the Si–Cl bond of SiH2Cl2.", "about": "One reaction of two uncharged molecules in the gas. The first is a precursor for atomic layer or chemical vapour deposition, a fragment of one or the product of its earlier exchanges, and the other a co-reactant, etchant, by-product or radical that it may meet. Such reactions run where doses overlap, and are only analogues of those on a surface. The reaction was listed by rule, so the same pair may react faster in another way, and its molecules may never have been made. Each is taken as a monomer, though some, such as BH3 and many of Al's, dimerise. Formulas show which atoms are joined, and no multiple bonds.", "method": {"program": "PySCF 2.15.1, in Gaussian basis sets with density fitting. Elements beyond Kr have scalar-relativistic core potentials, and lighter ones no relativity.", "search": "The learned potential OrbMol-v2 searched each molecule's shapes, conformers and spins. It sought the path from random guesses with the bonds half made, and by drawing the free molecules together, and followed each saddle down on both sides. Isomers of one complex are taken to interconvert freely.", "structures": "The lowest few forms of each molecule and the lowest path's saddles were relaxed in ωB97X-D3(BJ), in def2-TZVP with def2-SVP on C and H. So were that path's intermediates, and the reactants' complex and the deepest one where the potential binds them by over 34 kJ/mol, in one whole spin. That functional also gave the harmonic vibrations (by finite differences), the dipoles, the Mayer bond orders and the Hirshfeld charges, whose free atoms are spherical, spin-restricted Hartree–Fock ones.", "energies": "Single points on those structures in def2-TZVPD, with no counterpoise correction. ωB97M-V is the main method, and each molecule has the spin that is lowest in it. Open shells are unrestricted, and so is a singlet saddle, pair's complex or molecule with a partly filled d shell, where ωB97X-D3(BJ) finds that lower. Those states were tested for stability only in that functional, from which the others start. The d⁰ molecules of Cr, Ru and Os were tested too, unless a doubt says otherwise, but are taken as open shells only where all four functionals prefer that by 8 kJ/mol or more, since exact exchange favours it. Other singlet molecules are restricted and untested. r²SCAN has no exact exchange, and usually puts barriers too low. Spin–orbit coupling is left out, but for the levels of free O, OH and halogen atoms, which are from separate first-order PBE0 runs in our DFT code.", "CCSD(T)": "On restricted Hartree–Fock orbitals with a frozen core, in def2-TZVPP, plus MP2's change on going to def2-QZVPP. It isn't extrapolated to a complete basis. Transition metals' outer s and p shells, and the d shells of Ga to Br and In to I, are correlated in these valence bases with no counterpoise correction, which overbinds their saddles and complexes (by up to 26 kJ/mol, or 39%, in a few tests in MP2).", "thermal_terms": "Ideal gases at 1 bar, of rigid rotors with unscaled harmonic vibrations, each in one conformer. The entropy of modes under about 100 cm⁻¹ is damped by Grimme's formula. All the methods share these terms.", "rates": "Transition-state theory from the free reactants over each saddle, with Eckart's tunnelling. That is in series with their meeting, as hard spheres 5 Å across, and with the products' parting, by detailed balance with such a meeting (or for a single product, with its falling apart at kT/h). They're forward rates, in the limit of high pressure, with any complex in a steady state. An error of 10 kJ/mol changes one eightfold at 300 °C. The shared entropies' error can be tenfold too, and isn't in the spread."}, "known_errors": ["Against measurements on small molecules, ωB97M-V missed three of our five marks. Its reaction enthalpies are off by 7 kJ/mol on average (8%) in 27 cases with no transition metal, which passed, and by 20 (24%) in 14 with one, which missed. Its 16 rates of abstraction are off threefold on average, which passed. Its 12 other rates are off twentyfold, and their changes between like cases by 106%, which missed. The worst are its only two of transition metals: Ti(NMe2)4 with NH3 is ten million times too slow, for no known reason, and Fe(CO)4 with H2, which changes spin, 20,000 times too fast. Its 20 activation energies are off by 7 kJ/mol (42%), which missed. In that order CCSD(T), which lacks that Ti case, is off by 6%, 16%, elevenfold, eightfold and 21%. Four more cases have no calculated rate. Nearly all the rates are of silanes and germanes, and none is of Mo, W, Ru, Rh or Ir, nor of an exchange between centres, a silylation, an addition to an oxo or a transfer of O.", "In 47 random cases with a rate, most of them small, a separate search from other random starts gave one over ten times higher in 1 (2%), by 300,000 times, and over ten times lower in 2.", "DFT refines only the potential's lowest saddle for a stage, unless that fails. "], "molecules": {"IrCl(CO)2": {"spin": "singlet", "charges_e": ["Ir +0.11"], "dipole_D": 1.59, "symmetry_number": 2}, "SiH2Cl2": {"spin": "singlet", "reacting_bonds": ["Si–Cl 2.04 Å, order 1.18"], "charges_e": ["Si +0.35"], "dipole_D": 1.23, "symmetry_number": 2}, "Ir(SiH2Cl)Cl2(CO)2": {"spin": "singlet", "reacting_bonds": ["Ir–Si 2.33 Å, order 0.88", "Ir–Cl 2.30 Å, order 0.81"], "charges_e": ["Ir +0.15"], "dipole_D": 3.82, "symmetry_number": 1}}, "the_parted_bond_in_the_product": "Si–Cl 3.44 Å, order 0.07", "reaction_enthalpy_at_298_K_kJ_mol": {"ωB97M-V": -82.1, "PW6B95-D3(BJ)": -74.6, "PBE0-D3(BJ)": -80.2, "r²SCAN-D4": -79.3, "CCSD(T)": -74.5, "range": "7.6 kJ/mol, 10% of their mean size", "signs": "agree"}, "of_which_zero_point_kJ_mol": 3.8, "reaction_entropy_at_298_K_J_mol_K": -170.2, "ωB97M-V_reaction_free_energy_at_1_bar_kJ_mol": {"100 °C": -17.9, "200 °C": -0.1, "300 °C": 17.6, "400 °C": 35.1}, "paths": [{"whole_spin": "singlet", "tries": 192, "path": "The lowest found. A lower one may exist.", "stages": [{"saddle_between": "the reactants' complex and the product, by descents in DFT", "imaginary_mode_cm-1": "84i", "enthalpy_over_the_free_reactants_at_298_K_kJ_mol": {"ωB97M-V": -37.9, "PW6B95-D3(BJ)": -38.1, "PBE0-D3(BJ)": -40.8, "r²SCAN-D4": -37.5, "CCSD(T)": -30.3, "range": "10.5 kJ/mol, 28% of their mean size", "signs": "agree"}, "of_which_zero_point_kJ_mol": 3.1, "entropy_at_298_K_J_mol_K": -185.6, "parting": ["Si–Cl 2.27 Å, order 0.75"], "forming": ["Ir–Si 2.54 Å, order 0.55", "Ir–Cl 2.37 Å, order 0.49"], "charge_on_the_first_reactants_atoms_e": 0.0, "structure_Å": "Ir 0.00 0.00 0.00; C 0.19 -0.71 1.73; O 0.29 -1.16 2.77; C 0.49 1.72 0.55; O 0.83 2.76 0.86; Cl -0.38 0.83 -2.12; Cl -0.16 -2.18 -0.92; Si 1.97 -1.39 -0.79; H 2.41 -2.05 0.45; H 2.66 -0.11 -1.07; Cl 2.62 -2.53 -2.38"}], "lowest_complexes_found": [{"what": "the reactants' complex", "enthalpy_over_the_free_reactants_at_298_K_kJ_mol": {"ωB97M-V": -73.6, "PW6B95-D3(BJ)": -66.8, "PBE0-D3(BJ)": -68.0, "r²SCAN-D4": -59.6, "range": "14.0 kJ/mol, 21% of their mean size", "signs": "agree"}, "entropy_at_298_K_J_mol_K": -169.8, "parting": ["Si–Cl 2.13 Å, order 0.89"], "forming": ["Ir–Si 3.66 Å, order 0.00", "Ir–Cl 2.43 Å, order 0.39"], "other_bonds_between_the_two": ["Cl–Si 2.86 Å, order 0.23"], "charge_on_the_first_reactants_atoms_e": -0.13}]}], "rates": {"°C": [100, 200, 300, 400], "log10_rate_constant_cm3_per_molecule_and_s": {"ωB97M-V": [-10.9, -11.8, -12.4, -12.8], "PW6B95-D3(BJ)": [-10.9, -11.8, -12.4, -12.8], "PBE0-D3(BJ)": [-10.5, -11.5, -12.2, -12.6], "r²SCAN-D4": [-10.9, -11.9, -12.5, -12.9], "CCSD(T)": [-11.9, -12.7, -13.1, -13.4], "range": [1.4, 1.2, 0.9, 0.8]}, "ωB97M-V_log10_chance_per_collision": [-1.3, -2.3, -2.9, -3.4], "ωB97M-V_limited_at_300_°C_by": "a saddle", "ωB97M-V_tunnelling_factor_at_the_highest_saddle": [1.0, 1.0, 1.0, 1.0]}, "doubts": ["A single product has to lose its energy in collisions, so at a reactor's low pressure the rate can be far lower, or the product may fall apart in another way.", "Some of these results are doubtful; see the notes after them."], "notes_on_the_results": {"doubts": ["Its highest saddle lies below the free reactants in electronic energy, where transition-state theory overstates the rate. No barrier was sought on the way into the complex before it."]}, "run_times": ["search over shapes, conformers and spins, with the learned potential OrbMol-v2, 3 runs (5 to 11 atoms): 13 to 49 s each on 4 vCPUs (AMD EPYC, Intel Xeon).", "ωB97X-D3(BJ) relaxations and vibrations, and single points in four functionals, in PySCF (6 atoms): 1,696 s on 16 vCPUs (AMD EPYC).", "ωB97X-D3(BJ) relaxations and vibrations, and single points in four functionals, in PySCF (5 atoms): 66 s on 4 vCPUs (AMD EPYC).", "ωB97X-D3(BJ) relaxations and vibrations, and single points in four functionals, in PySCF (11 atoms): 1,033 s on 8 vCPUs (AMD EPYC).", "search for a reaction's path, with the learned potential OrbMol-v2, 2 runs (11 atoms): 193 to 438 s each on 16 vCPUs (AMD EPYC).", "ωB97X-D3(BJ) saddle search and vibrations, and single points in four functionals, in PySCF (11 atoms): 3,218 s on 8 vCPUs (Intel Xeon).", "ωB97X-D3(BJ) relaxation of a complex, its vibrations, and single points in four functionals, in PySCF (11 atoms): 1,311 s on 8 vCPUs (AMD EPYC).", "CCSD(T) in a triple-zeta basis, and MP2 in that and a quadruple-zeta one, in PySCF, 2 runs (11 atoms): 3,406 to 5,255 s each on 32 vCPUs (AMD EPYC, Intel Xeon).", "CCSD(T) in a triple-zeta basis, and MP2 in that and a quadruple-zeta one, in PySCF (6 atoms): 553 s on 8 vCPUs (AMD EPYC).", "CCSD(T) in a triple-zeta basis, and MP2 in that and a quadruple-zeta one, in PySCF (5 atoms): 63 s on 4 vCPUs (AMD EPYC)."]}